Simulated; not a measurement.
{"formula": "Sc3VO7", "space_group": "C222_1", "property": "Raman spectrum", "method": {"name": "harmonic modes at Γ, from force constants, Born charges and Raman tensors by perturbation theory in r²SCAN, with Placzek's formula for a powder's areas at 532 nm and 300 K, off resonance", "program": "The DFT code, with our own scripts for the modes, their symmetries and their areas", "known_error": "In our tests on 40 insulators, half of 110 measured Raman lines were met within 1.4%, and nine in ten within 7%; none of those crystals had an imaginary mode at Γ."}, "notes": ["Strongest means of largest area. Widths aren't calculated, and a narrow line may stand taller.", "A mode whose frequency is imaginary or zero has no Raman strength.", "Only a few kinds of bond are examined in naming a mode's motion, so it may also stretch others.", "A negative frequency is an imaginary one.", "Stability away from Γ wasn't calculated.", "The remaining notes are on the crystal's structure and ground state.", "The gap in r²SCAN is typically 20 to 30% too narrow, by our tests."], "caution": "Some of these results are doubtful; see the notes after them.", "values": {"lines_allowed_by_symmetry": 63, "strongest_line_cm-1": null, "strongest_line_percent_of_area": null, "strongest_line_efficiency_1e-9_per_cm_per_sr": null, "total_efficiency_1e-9_per_cm_per_sr": null, "lines": [{"frequency_cm-1": -145, "symmetry": "B1", "area_percent_of_strongest": null, "kinetic_energy_and_motion": "V 81%; stretches V–O"}, {"frequency_cm-1": 108, "symmetry": "B1", "area_percent_of_strongest": null, "kinetic_energy_and_motion": "Sc 77%, O 21%"}, {"frequency_cm-1": 127, "symmetry": "B2", "area_percent_of_strongest": null, "kinetic_energy_and_motion": "Sc 62%, O 21%, V 18%"}, {"frequency_cm-1": 136, "symmetry": "B1", "area_percent_of_strongest": null, "kinetic_energy_and_motion": "O 92%"}, {"frequency_cm-1": 162, "symmetry": "B2", "area_percent_of_strongest": null, "kinetic_energy_and_motion": "O 76%"}, {"frequency_cm-1": 164, "symmetry": "A", "area_percent_of_strongest": null, "kinetic_energy_and_motion": "Sc 61%, O 33%"}, {"frequency_cm-1": 167, "symmetry": "B3", "area_percent_of_strongest": null, "kinetic_energy_and_motion": "Sc 74%, V 17%"}, {"frequency_cm-1": 181, "symmetry": "B1", "area_percent_of_strongest": null, "kinetic_energy_and_motion": "Sc 91%"}, {"frequency_cm-1": 193, "symmetry": "A", "area_percent_of_strongest": null, "kinetic_energy_and_motion": "Sc 51%, V 28%, O 21%"}, {"frequency_cm-1": 211, "symmetry": "B1", "area_percent_of_strongest": null, "kinetic_energy_and_motion": "O 80%, Sc 17%"}, {"frequency_cm-1": 221, "symmetry": "B3", "area_percent_of_strongest": null, "kinetic_energy_and_motion": "Sc 62%, O 30%"}, {"frequency_cm-1": 227, "symmetry": "B1", "area_percent_of_strongest": null, "kinetic_energy_and_motion": "Sc 38%, O 32%, V 30%"}, {"frequency_cm-1": 232, "symmetry": "B2", "area_percent_of_strongest": null, "kinetic_energy_and_motion": "O 52%, Sc 45%"}, {"frequency_cm-1": 232, "symmetry": "A", "area_percent_of_strongest": null, "kinetic_energy_and_motion": "Sc 71%, O 28%"}, {"frequency_cm-1": 242, "symmetry": "B1", "area_percent_of_strongest": null, "kinetic_energy_and_motion": "Sc 50%, V 29%, O 21%"}, {"frequency_cm-1": 247, "symmetry": "B3", "area_percent_of_strongest": null, "kinetic_energy_and_motion": "O 62%, Sc 37%"}, {"frequency_cm-1": 250, "symmetry": "B1", "area_percent_of_strongest": null, "kinetic_energy_and_motion": "Sc 82%, O 17%"}, {"frequency_cm-1": 259, "symmetry": "A", "area_percent_of_strongest": null, "kinetic_energy_and_motion": "O 51%, Sc 49%"}, {"frequency_cm-1": 259, "symmetry": "B3", "area_percent_of_strongest": null, "kinetic_energy_and_motion": "O 64%, Sc 35%"}, {"frequency_cm-1": 260, "symmetry": "B2", "area_percent_of_strongest": null, "kinetic_energy_and_motion": "O 62%, Sc 35%"}, {"frequency_cm-1": 278, "symmetry": "B1", "area_percent_of_strongest": null, "kinetic_energy_and_motion": "O 83%, Sc 17%"}, {"frequency_cm-1": 281, "symmetry": "A", "area_percent_of_strongest": null, "kinetic_energy_and_motion": "O 55%, Sc 37%"}, {"frequency_cm-1": 289, "symmetry": "B3", "area_percent_of_strongest": null, "kinetic_energy_and_motion": "O 71%, Sc 27%"}, {"frequency_cm-1": 291, "symmetry": "B1", "area_percent_of_strongest": null, "kinetic_energy_and_motion": "O 56%, Sc 40%"}, {"frequency_cm-1": 294, "symmetry": "B2", "area_percent_of_strongest": null, "kinetic_energy_and_motion": "Sc 70%, O 29%"}, {"frequency_cm-1": 312, "symmetry": "B2", "area_percent_of_strongest": null, "kinetic_energy_and_motion": "O 45%, Sc 39%, V 16%"}, {"frequency_cm-1": 315, "symmetry": "A", "area_percent_of_strongest": null, "kinetic_energy_and_motion": "O 55%, Sc 43%"}, {"frequency_cm-1": 321, "symmetry": "B3", "area_percent_of_strongest": null, "kinetic_energy_and_motion": "O 58%, Sc 39%"}, {"frequency_cm-1": 330, "symmetry": "B2", "area_percent_of_strongest": null, "kinetic_energy_and_motion": "Sc 45%, O 42%"}, {"frequency_cm-1": 331, "symmetry": "B3", "area_percent_of_strongest": null, "kinetic_energy_and_motion": "O 99%"}, {"frequency_cm-1": 334, "symmetry": "B1", "area_percent_of_strongest": null, "kinetic_energy_and_motion": "O 88%"}, {"frequency_cm-1": 338, "symmetry": "A", "area_percent_of_strongest": null, "kinetic_energy_and_motion": "O 90%"}, {"frequency_cm-1": 343, "symmetry": "B2", "area_percent_of_strongest": null, "kinetic_energy_and_motion": "O 65%, Sc 28%"}, {"frequency_cm-1": 362, "symmetry": "B3", "area_percent_of_strongest": null, "kinetic_energy_and_motion": "O 87%"}, {"frequency_cm-1": 366, "symmetry": "A", "area_percent_of_strongest": null, "kinetic_energy_and_motion": "Sc 60%, O 39%"}, {"frequency_cm-1": 384, "symmetry": "B3", "area_percent_of_strongest": null, "kinetic_energy_and_motion": "O 61%, Sc 23%, V 15%"}, {"frequency_cm-1": 386, "symmetry": "B1", "area_percent_of_strongest": null, "kinetic_energy_and_motion": "O 98%"}, {"frequency_cm-1": 396, "symmetry": "B2", "area_percent_of_strongest": null, "kinetic_energy_and_motion": "O 73%, Sc 16%"}, {"frequency_cm-1": 407, "symmetry": "A", "area_percent_of_strongest": null, "kinetic_energy_and_motion": "O 50%, V 42%"}, {"frequency_cm-1": 414, "symmetry": "B1", "area_percent_of_strongest": null, "kinetic_energy_and_motion": "O 79%"}, {"frequency_cm-1": 415, "symmetry": "B3", "area_percent_of_strongest": null, "kinetic_energy_and_motion": "O 78%, Sc 19%"}, {"frequency_cm-1": 419, "symmetry": "B2", "area_percent_of_strongest": null, "kinetic_energy_and_motion": "Sc 47%, O 45%"}, {"frequency_cm-1": 461, "symmetry": "B2", "area_percent_of_strongest": null, "kinetic_energy_and_motion": "O 73%"}, {"frequency_cm-1": 462, "symmetry": "B1", "area_percent_of_strongest": null, "kinetic_energy_and_motion": "O 98%"}, {"frequency_cm-1": 469, "symmetry": "A", "area_percent_of_strongest": null, "kinetic_energy_and_motion": "O 94%"}, {"frequency_cm-1": 485, "symmetry": "B2", "area_percent_of_strongest": null, "kinetic_energy_and_motion": "O 53%, V 33%"}, {"frequency_cm-1": 488, "symmetry": "A", "area_percent_of_strongest": null, "kinetic_energy_and_motion": "O 96%"}, {"frequency_cm-1": 493, "symmetry": "B3", "area_percent_of_strongest": null, "kinetic_energy_and_motion": "O 93%"}, {"frequency_cm-1": 499, "symmetry": "B3", "area_percent_of_strongest": null, "kinetic_energy_and_motion": "O 74%"}, {"frequency_cm-1": 516, "symmetry": "B1", "area_percent_of_strongest": null, "kinetic_energy_and_motion": "O 98%"}, {"frequency_cm-1": 522, "symmetry": "B2", "area_percent_of_strongest": null, "kinetic_energy_and_motion": "O 77%, Sc 21%"}, {"frequency_cm-1": 546, "symmetry": "A", "area_percent_of_strongest": null, "kinetic_energy_and_motion": "O 95%; stretches V–O"}, {"frequency_cm-1": 549, "symmetry": "B1", "area_percent_of_strongest": null, "kinetic_energy_and_motion": "O 91%"}, {"frequency_cm-1": 572, "symmetry": "B3", "area_percent_of_strongest": null, "kinetic_energy_and_motion": "O 92%"}, {"frequency_cm-1": 589, "symmetry": "A", "area_percent_of_strongest": null, "kinetic_energy_and_motion": "O 97%"}, {"frequency_cm-1": 619, "symmetry": "B2", "area_percent_of_strongest": null, "kinetic_energy_and_motion": "O 69%, V 24%"}, {"frequency_cm-1": 634, "symmetry": "B3", "area_percent_of_strongest": null, "kinetic_energy_and_motion": "O 97%"}, {"frequency_cm-1": 686, "symmetry": "B1", "area_percent_of_strongest": null, "kinetic_energy_and_motion": "O 99%; stretches V–O"}, {"frequency_cm-1": 722, "symmetry": "B3", "area_percent_of_strongest": null, "kinetic_energy_and_motion": "O 89%; stretches V–O"}, {"frequency_cm-1": 748, "symmetry": "B2", "area_percent_of_strongest": null, "kinetic_energy_and_motion": "O 82%, V 17%; stretches V–O"}, {"frequency_cm-1": 775, "symmetry": "B1", "area_percent_of_strongest": null, "kinetic_energy_and_motion": "O 90%; stretches V–O"}, {"frequency_cm-1": 824, "symmetry": "A", "area_percent_of_strongest": null, "kinetic_energy_and_motion": "O 96%; stretches V–O"}, {"frequency_cm-1": 899, "symmetry": "B3", "area_percent_of_strongest": null, "kinetic_energy_and_motion": "O 99%; stretches V–O"}], "optical_modes_by_where_symmetry_allows_them": {"Raman": "14A", "Raman and infrared": "18B1 + 15B2 + 16B3"}, "mean_electronic_permittivity": 5.8}, "structure": {"cell": {"a": 7.125, "b": 9.779, "c": 6.895}, "sites": [["Sc", "4a", 0.0582, 0, 0], ["Sc", "8c", 0.2294, 0.2712, 0.7621], ["V", "4a", 0.5133, 0, 0], ["O", "4b", 0, 0.1265, 0.25], ["O", "4b", 0, 0.5685, 0.25], ["O", "4b", 0, 0.8539, 0.25], ["O", "8c", 0.1711, 0.3713, 0.0558], ["O", "8c", 0.2049, 0.3735, 0.4761]], "relaxed_in": "r²SCAN", "starting_structure": "a guess, made by putting other elements into a known structure and scaling its cell"}, "ground_state": {"method": "r²SCAN", "program": "dft", "energy_above_hull_meV_per_atom": 70, "magnetic_order": "none"}, "notes_on_the_results": {"notes": ["By the unsettled areas, the line of largest area above 50 cm⁻¹, at 824 cm⁻¹ and of symmetry A, has an efficiency of 2301 × 10⁻⁹ per cm and steradian, and 39% of the area of all the transverse lines above 50 cm⁻¹. Together, they have 5868 × 10⁻⁹ per cm and steradian.", "No strongest line or area counts as a value, since the structure is unstable as calculated.", "In the vibration at 824 cm⁻¹, with the largest move of an atom taken as 0.1 Å, the first-order changes of length include 0.00 to +0.11 Å for V–O (1.73 to 1.99 Å long, and changing most at 1.73) and −0.09 to 0.00 Å for Sc–O (2.04 to 2.29 Å long, and changing most at 2.11).", "For the three strongest lines by the unsettled areas, the sites with at least 15% of the kinetic energy are: O4 (79%) and O5 (16%) in the A line at 824 cm⁻¹; Sc1 (35%) and O4 (30%) in the A line at 259 cm⁻¹; O4 (70%) in the B1 line at 775 cm⁻¹. An element's sites are numbered in the structure's order.", "With a least direct gap of only 1.93 eV in r²SCAN, the Raman strengths are rough, and in our test a gap of 1.2 eV gave ZnO the wrong strongest line. They grow fast as a gap narrows, so any error in the gap shows in them, and a laser of 2.33 eV that is near the real gap, or above it, gives other strengths, by resonance.", "An imaginary frequency means that in r²SCAN the crystal would distort along that vibration. Moving the atoms along the vibration at 145i cm⁻¹ would lower the space group to P2_1.", "Polar modes are given at their transverse frequencies, with only the Raman area that is scattered within about 15 cm⁻¹ of those. Their longitudinal and oblique waves scatter at other frequencies, up to 906 cm⁻¹, and are left out of the lines, the total and the shares."]}, "run_times": {"this_property": ["r²SCAN DFPT Γ-point phonons, permittivity and Born charges with their ground state (22 atoms, 60 k-points, further k-points of its own for the field's response): 76 s on 16 vCPUs (AMD EPYC).", "r²SCAN DFPT Raman tensors and χ⁽²⁾ with their ground state (22 atoms, 4×4×4 k-mesh, 5×5×5 k-mesh for the density and further k-points of its own for the field's response): 5.8 min on 16 vCPUs (Intel Xeon).", "Together these used 1.9 vCPU-hours."]}}